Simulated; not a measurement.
{"material": "amorphous Ge₂₇Si₁₄Sb₁₁Se₄₈", "family": "chalcogenide glasses", "design": {"Ge": 27, "As": 0, "Sb": 11, "Si": 14, "Ga": 0, "chalcogens": {"Se": 100}}, "nominal_atomic_percent": {"Ge": 27, "Si": 14, "Sb": 11, "Se": 48.0}, "method": "One small cell of this glass, which a learned potential quenched from the melt. r²SCAN-D3 in the DFT code relaxed the atoms without spin, in a cell whose volume the potential had set, and HSE06 was run on the result. A gap lies between a cell's highest filled and lowest empty levels at Γ. The gap without tail states leaves about four orbitals per hundred atoms out of each band. The formation energy is from the elements' crystals, with no correction. The quench is many orders of magnitude faster than any real melt's, and the glass has no hydrogen or pores, so a deposited film may be denser or lighter. This composition may crystallise or unmix when it is really melted. In tests r²SCAN-D3 lowered the potential's resting cells by 20 to 75 meV/atom, so the potential's structures are approximate.", "check_against_measurements": "None of these values has been checked against measurements.", "atoms_in_the_cell": {"Ge": 21, "Sb": 8, "Se": 38, "Si": 11}, "shows_crystalline_order": false, "formation_energy_ev_per_atom": -0.153, "r2scan_gap_ev": 0.862, "r2scan_gap_without_tail_states_ev": 1.634, "hse06_gap_ev": 1.216, "hse06_gap_without_tail_states_ev": 2.023, "relaxation": {"converged": true, "steps": 31, "energy_change_ev": -4.088, "largest_force_left_ev_per_angstrom": 0.057}, "structure_from_the_learned_potential": {"cubic_cell_side_angstrom": 13.164, "positions_angstrom": {"Ge": [[10.911, 4.935, 12.744], [8.319, 2.418, 2.442], [5.951, 3.201, 2.129], [8.324, 2.003, 4.863], [6.463, 0.507, 5.289], [2.792, 8.803, 8.603], [10.379, 3.903, 1.995], [2.725, 3.717, 8.443], [9.897, 11.36, 10.689], [10.085, 12.061, 1.637], [11.126, 12.351, 12.589], [7.923, 0.1, 1.523], [7.933, 3.676, 12.588], [4.205, 9.076, 0.304], [8.342, 6.233, 9.917], [11.395, 12.505, 3.794], [1.17, 1.734, 11.993], [12.718, 9.529, 9.207], [5.573, 4.05, 7.134], [11.295, 1.823, 9.702], [4.702, 1.791, 6.443]], "Sb": [[8.124, 4.29, 6.223], [5.853, 12.35, 3.035], [4.13, 1.234, 1.989], [0.95, 13.073, 4.126], [12.881, 7.33, 2.907], [4.126, 6.086, 6.116], [6.722, 8.877, 2.436], [2.823, 2.201, 4.506]], "Se": [[12.283, 2.444, 2.393], [3.968, 0.547, 8.434], [11.153, 5.472, 3.89], [13.045, 10.727, 13.137], [7.743, 3.683, 10.012], [7.064, 0.446, 12.391], [5.886, 6.739, 9.949], [11.75, 1.459, 12.188], [1.692, 10.901, 9.795], [7.967, 0.592, 8.818], [10.35, 0.637, 5.695], [6.503, 8.92, 13.006], [8.257, 10.489, 6.798], [3.989, 3.55, 10.565], [11.198, 4.381, 9.97], [6.283, 7.492, 5.8], [0.872, 4.154, 12.419], [4.107, 10.236, 6.854], [10.144, 9.004, 11.142], [11.354, 11.743, 8.632], [1.347, 5.688, 8.986], [5.889, 10.82, 10.129], [11.36, 10.424, 5.017], [8.049, 6.579, 2.607], [5.696, 4.382, 0.098], [1.486, 5.448, 2.887], [4.175, 8.249, 2.505], [0.972, 12.683, 6.689], [2.649, 7.981, 12.038], [2.02, 10.713, 3.865], [0.536, 3.253, 5.742], [0.837, 8.867, 6.959], [12.365, 7.061, 0.27], [4.965, 4.868, 3.734], [9.948, 9.633, 1.637], [0.766, 2.041, 9.398], [8.734, 6.135, 12.449], [3.367, 11.276, 0.03]], "Si": [[1.869, 10.123, 11.948], [6.973, 5.795, 4.416], [10.243, 11.601, 6.567], [13.038, 4.104, 3.768], [7.629, 12.291, 10.577], [0.279, 4.171, 10.236], [1.924, 10.721, 6.13], [5.676, 4.546, 9.474], [11.358, 9.088, 13.088], [7.11, 12.404, 7.176], [5.157, 11.826, 8.2]]}}, "structure_relaxed_by_dft": {"cubic_cell_side_angstrom": 13.164, "positions_angstrom": {"Ge": [[9.993, 4.2, 12.712], [8.757, 2.158, 2.484], [6.334, 2.851, 2.132], [8.556, 2.098, 4.984], [6.737, 0.66, 5.632], [3.467, 8.274, 8.124], [10.363, 4.177, 2.301], [2.03, 5.254, 7.748], [9.615, 10.692, 10.301], [10.348, 11.754, 1.548], [10.817, 11.808, 12.286], [8.178, 12.937, 1.834], [7.625, 3.559, 12.151], [4.212, 9.073, 0.225], [8.19, 6.039, 9.671], [11.523, 12.939, 3.515], [0.86, 1.356, 11.804], [12.967, 9.679, 8.887], [5.566, 4.36, 6.861], [11.052, 1.405, 9.694], [4.782, 1.992, 6.299]], "Sb": [[8.229, 4.498, 6.182], [6.239, 12.157, 3.607], [4.589, 0.827, 2.185], [1.27, 13.091, 3.824], [12.986, 7.661, 3.009], [4.022, 6.495, 6.023], [6.789, 8.676, 2.435], [3.109, 2.213, 4.157]], "Se": [[12.291, 2.981, 3.26], [4.087, 0.858, 8.359], [11.517, 6.331, 4.693], [12.89, 10.443, 13.117], [7.147, 3.559, 9.76], [7.155, 0.229, 12.814], [5.786, 6.917, 9.851], [11.456, 0.965, 12.221], [1.58, 11.149, 9.911], [8.028, 0.287, 9.541], [10.452, 1.113, 6.266], [6.506, 9.177, 12.904], [8.529, 10.777, 6.781], [3.231, 4.061, 9.601], [10.723, 4.01, 10.33], [6.445, 7.653, 5.225], [0.667, 3.757, 12.484], [4.427, 10.36, 6.765], [10.474, 8.425, 11.104], [11.831, 11.924, 8.397], [0.222, 5.998, 9.244], [5.355, 10.973, 10.306], [11.36, 10.86, 4.766], [8.159, 6.376, 2.33], [5.559, 3.741, 0.035], [1.63, 5.832, 3.355], [4.265, 8.016, 2.317], [1.328, 12.754, 6.397], [2.603, 8.005, 11.942], [2.433, 10.745, 3.664], [0.645, 3.625, 6.37], [1.18, 8.918, 6.735], [12.281, 6.721, 0.631], [5.245, 4.515, 3.511], [10.041, 9.335, 1.779], [0.432, 2.068, 9.374], [8.374, 6.015, 12.201], [3.146, 11.244, 0.133]], "Si": [[1.771, 10.118, 11.885], [7.1, 5.725, 4.214], [10.483, 11.969, 6.545], [13.155, 4.727, 4.48], [7.441, 11.735, 11.157], [13.055, 4.079, 10.405], [2.251, 10.761, 5.922], [5.3, 4.843, 9.146], [11.314, 8.655, 13.156], [7.295, 12.53, 7.569], [5.179, 12.017, 8.305]]}}, "run_times": ["a learned potential's quench at 0.5 K/ps in LAMMPS, 4 melts to a run, 4 runs (400 atoms): 5,257 to 5,336 s each on 4 vCPUs (Intel Xeon).", "a learned potential's quench of 6 small cells in LAMMPS (77 atoms): 269 s on 4 vCPUs (AMD EPYC).", "r²SCAN-D3 relaxation, 6 runs (77 to 82 atoms): 89 to 536 s each on 16 vCPUs (AMD EPYC, Intel Xeon).", "r²SCAN-D3 single point, 6 runs (77 to 82 atoms): 10 to 33 s each on 16 vCPUs (AMD EPYC, Intel Xeon).", "HSE06 single point, 6 runs (77 to 82 atoms): 26 to 66 s each on 16 vCPUs (AMD EPYC, Intel Xeon)."]}